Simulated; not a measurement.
{"title": "Ordered monolayers of R–Si(OH)₃ (R = 11-aminoundecyl) on β-Si₃N₄(0001) with 6.0 OH and 6.0 NH per nm²", "method": "Plane-wave PAW DFT in VASP 6.6.1, at 0 K with no vibrations. rev-vdW-DF2 relaxed the structures, and r²SCAN+rVV10, optB88-vdW and BEEF-vdW are single points on those. The three vdW-DFs use VASP's recommended PAW datasets at 500 eV, and r²SCAN+rVV10 harder ones at 600 eV. The single points have real-space projectors, a dipole correction and on a metal a finer mesh of k-points than the relaxations. Smearing is Gaussian, of 0.15 eV on a metal and otherwise 0.03, and energies are extrapolated to none. At each density, rigid molecules with extended chains were packed from random starts, the learned potential PET-MAD-S with D3 relaxed and varied the best of those, and DFT relaxed the lowest few. The free molecule is the lowest of up to four conformers, with its chain extended.", "known_errors": "This kind of calculation missed our marks against measured monolayers, each of which was compared at its measured density, or else at the one with the lowest energy per molecule. For 33 layers the change of work function was off by 0.5 to 0.6 eV (69 to 87%, by the functional), mostly too negative, which is about as poor as guessing one value. Only 8 of those were measured from a clean face, and there rev-vdW-DF2 was off by 0.4 eV (56%). The tilts of 22 were off by 23° (109%), mostly too large. The thicknesses of 13 were off by 18%, and the densities of 18 by 19%, both mostly too small. The energies are unchecked. A second, harder search of 55 random layers found a packing over 0.1 eV lower for 3 of them, by up to 0.3 eV (16%). It moved their changes of work function, which depend strongly on the packing, by about 0.14 eV (12%) on average, and by up to 1.6 eV. Finer k-points moved 16 layers' energies by at most 0.02 eV (0.3% on average). The layer is a perfect crystal with at most three molecules in its cell, on a flat face. So small a cell can space the heads unevenly, which overstates a layer's crowding. A real layer has disordered chains, domains and pinholes, and may rebuild the face, as thiolates do on Cu, Ag and Au by binding adatoms. The search started from the stated form of the head, with acidic protons free to move, so another form may be lower. No barrier to forming the layer, or to its falling apart, was calculated. The energies leave out the entropy that a gas loses on binding, and any solvent, so they don't by themselves say which density forms. Its silanols aren't condensed with each other, as a real silane layer's partly are.", "face": {"name": "β-Si₃N₄(0001) with 6.0 OH and 6.0 NH per nm²", "made": "The slab was cut from the bulk crystal, with five atomic planes. Its lowest layers are held at the bulk's places, and their cut bonds are capped with H. Its top was annealed with the learned potential PET-MAD-S 1.6, and r²SCAN+rVV10 then chose among several forms. It keeps the lattice constants of r²SCAN+rVV10, and was relaxed again in each layer's own cell.", "caveat": "The crystal's own narrow channels run straight through the slab, to its held back. Its lowest empty level lies at its back.", "known_error": "The values are for the face as it was prepared, unless a doubt says otherwise."}, "molecule": {"formula": "C₁₁H₂₇NO₃Si", "smiles": "O[Si](O)(O)CCCCCCCCCCCN", "R": "11-aminoundecyl"}, "equation": "O–H* + R–Si(OH)₃ → O–Si(OH)₂R* + H₂O", "notation": "* marks what is on the face, and a negative energy is downhill from the clean face and the gas. A tilt is from the face's normal, and the thickness runs from the clean face's highest atom to each molecule's highest, both other than H, and is averaged over the cell's molecules. The change of work function is that of the vacuum level over the face, against that under the slab. It leaves out band bending.", "layers": [{"molecules_per_nm²": 4.0, "area_per_molecule_Å²": 25.0, "molecules_in_the_cell": 2, "k_points": "3×3", "energy_per_area_in_rev-vdW-DF2_eV_per_nm²": -5.4, "tilt_of_each_tail_degrees": [45, 42], "thickness_Å": 12.9, "gauche_bonds_within_the_cell's_tails": 1, "each_molecule's_bonds_to_the_face_Å": ["Si–O 1.70", "Si–O 1.66"], "packings_relaxed_with_the_potential": 80, "DFT's_other_packings_above_it_eV_per_molecule": [0.06, 0.18]}, {"molecules_per_nm²": 2.0, "area_per_molecule_Å²": 50.0, "molecules_in_the_cell": 1, "k_points": "3×3", "energy_per_area_in_rev-vdW-DF2_eV_per_nm²": -3.1, "tilt_of_each_tail_degrees": [70], "thickness_Å": 7.2, "gauche_bonds_within_the_cell's_tails": 0, "each_molecule's_bonds_to_the_face_Å": ["Si–O 1.67"], "packings_relaxed_with_the_potential": 80, "DFT's_other_packings_above_it_eV_per_molecule": [0.01, 0.09]}], "between_the_densities": {"molecules_per_nm²_with_the_lowest_energy_per_molecule": {"rev-vdW-DF2": 2.0, "r²SCAN+rVV10": 2.0, "optB88-vdW": 2.0, "BEEF-vdW": 2.0}, "one_density_is_within_0.05_eV_of_the_lowest_in_every_method": true, "note": "An added molecule's energy is a small difference between two layers, which magnifies their errors several times."}, "structure_of_one_layer": {"molecules_per_nm²": 4.0, "cell_Å": [[6.579, 3.798, 0.0], [-6.579, 3.798, 0.0], [0.0, 0.0, 48.0]], "atoms_Å": ["Si 1.52 2.21 2.20 held", "H 1.97 1.46 1.00 held", "Si 3.91 4.01 2.20 held", "H 4.33 4.77 1.00 held", "Si 1.15 5.18 2.20 held", "H 0.28 5.16 1.00 held", "N 2.19 3.80 2.20 held", "N -0.20 2.39 2.20 held", "H -0.66 2.73 1.36 held", "N -1.97 6.22 2.20 held", "H -2.03 5.66 1.36 held", "N -4.41 2.78 2.20 held", "H -3.89 3.00 1.36 held", "Si -1.52 5.39 3.65 held", "Si -3.91 3.59 3.65 held", "Si -1.15 2.42 3.65 held", "N -2.19 3.80 3.65 held", "N 0.20 5.20 3.65 held", "N 1.97 1.37 3.65 held", "N 4.41 4.82 3.65 held", "Si 1.52 2.21 5.12", "Si 3.91 4.01 5.10", "Si 1.15 5.19 5.11", "N 2.19 3.80 5.12", "N -0.21 2.39 5.11", "N -1.97 6.21 5.11", "N -4.41 2.80 5.12", "Si -1.52 5.38 6.57", "Si -3.93 3.60 6.60", "Si -1.15 2.41 6.58", "N -2.20 3.79 6.69", "N 0.20 5.20 6.57", "N 1.97 1.39 6.60", "N 4.40 4.81 6.56", "Si 1.55 2.26 8.05", "Si 3.90 4.03 8.01", "Si 1.12 5.16 8.03", "N 2.20 3.84 8.09", "N -0.15 2.39 7.99", "H -0.60 2.84 8.79", "N -2.01 6.26 7.96", "H -2.04 5.68 8.80", "N -4.47 2.77 8.02", "H -3.84 2.87 8.82", "O 1.98 1.59 9.52", "O 4.34 4.76 9.43", "H -1.30 0.70 9.70", "O 0.18 5.03 9.40", "Si -4.55 5.91 11.14", "O -3.67 7.30 11.30", "O -3.76 4.71 11.94", "C -6.26 6.22 11.83", "C -6.41 6.36 13.36", "C -7.89 6.43 13.77", "C -8.14 6.39 15.28", "C -9.63 6.43 15.64", "C -9.92 6.33 17.14", "C -11.41 6.40 17.47", "C -11.75 6.29 18.95", "C -13.26 6.40 19.20", "C -13.68 6.27 20.67", "C -15.19 6.42 20.83", "N -15.62 6.12 22.21", "H -3.06 7.65 10.58", "H -3.97 3.77 11.71", "H -6.88 5.37 11.52", "H -6.70 7.09 11.31", "H -5.87 7.25 13.74", "H -5.93 5.50 13.85", "H -8.36 7.33 13.35", "H -8.43 5.58 13.30", "H -7.69 5.47 15.71", "H -7.62 7.24 15.77", "H -10.15 5.61 15.11", "H -10.07 7.37 15.24", "H -9.39 7.14 17.68", "H -9.50 5.39 17.53", "H -11.94 5.60 16.92", "H -11.82 7.35 17.07", "H -11.21 7.07 19.53", "H -11.38 5.32 19.35", "H -13.61 7.38 18.81", "H -13.78 5.64 18.60", "H -13.36 5.28 21.06", "H -13.16 7.03 21.28", "H -15.70 5.71 20.16", "H -15.49 7.44 20.50", "H -15.08 6.68 22.87", "H -16.60 6.40 22.33", "Si 0.38 6.03 10.71", "O 0.05 7.55 10.17", "O 1.99 6.05 11.12", "C -0.64 5.70 12.20", "C -0.36 6.80 13.24", "C -0.85 6.47 14.65", "C -2.37 6.44 14.81", "C -2.76 6.32 16.28", "C -4.26 6.38 16.55", "C -4.56 6.29 18.05", "C -6.03 6.39 18.43", "C -6.24 6.28 19.94", "C -7.70 6.45 20.37", "C -7.89 6.30 21.88", "N -9.25 6.68 22.28", "H 0.79 8.01 9.69", "H 2.37 5.16 11.35", "H -0.31 4.75 12.62", "H -1.72 5.60 12.00", "H -0.84 7.74 12.91", "H 0.73 7.00 13.29", "H -0.42 5.49 14.97", "H -0.43 7.21 15.35", "H -2.79 7.37 14.38", "H -2.81 5.61 14.22", "H -2.26 7.12 16.85", "H -2.36 5.37 16.69", "H -4.78 5.56 16.02", "H -4.68 7.32 16.14", "H -3.99 7.09 18.57", "H -4.15 5.34 18.44", "H -6.61 5.61 17.92", "H -6.44 7.36 18.07", "H -5.86 5.30 20.29", "H -5.62 7.05 20.45", "H -8.06 7.45 20.06", "H -8.34 5.72 19.86", "H -7.11 6.90 22.40", "H -7.71 5.25 22.17", "H -9.44 6.36 23.23", "H -9.32 7.71 22.31"]}, "run_times": ["rev-vdW-DF2 relaxation of a molecule in VASP, with the learned potential PET-MAD-S choosing the steps, 4 runs (43 atoms): 396 to 907 s each on 32 vCPUs (AMD EPYC).", "single points of a molecule in VASP, in rev-vdW-DF2, optB88-vdW, BEEF-vdW (43 atoms): 570 s on 32 vCPUs (AMD EPYC).", "single points of a molecule in VASP, in r²SCAN+rVV10 (43 atoms): 577 s on 32 vCPUs (AMD EPYC).", "rev-vdW-DF2 relaxation of a molecule in VASP, with the learned potential PET-MAD-S choosing the steps (3 atoms): 206 s on 8 vCPUs (AMD EPYC).", "single points of a molecule in VASP, in rev-vdW-DF2, optB88-vdW, BEEF-vdW (3 atoms): 410 s on 8 vCPUs (AMD EPYC).", "single points of a molecule in VASP, in r²SCAN+rVV10 (3 atoms): 295 s on 8 vCPUs (AMD EPYC).", "search over packings with the learned potential PET-MAD-S and D3 (130 atoms): 1,482 s on 32 vCPUs (AMD EPYC).", "rev-vdW-DF2 relaxation in VASP, with the learned potential PET-MAD-S choosing the steps, 6 runs (90 to 130 atoms): 351 to 1,188 s each on 32 vCPUs (AMD EPYC, Intel Xeon).", "rev-vdW-DF2 relaxation in VASP, with the learned potential PET-MAD-S choosing the steps, 3 runs (50 atoms): 718 to 895 s each on 16 vCPUs (AMD EPYC).", "single points in VASP, in rev-vdW-DF2, optB88-vdW, BEEF-vdW, 2 runs (90 to 130 atoms): 569 to 592 s each on 32 vCPUs (AMD EPYC).", "single points in VASP, in r²SCAN+rVV10, 3 runs (50 to 130 atoms): 387 to 941 s each on 32 vCPUs (AMD EPYC).", "single points in VASP, in rev-vdW-DF2, with spin, 2 runs (90 to 130 atoms): 970 to 1,019 s each on 32 vCPUs (AMD EPYC).", "single points in VASP, in rev-vdW-DF2, optB88-vdW, BEEF-vdW (50 atoms): 761 s on 16 vCPUs (AMD EPYC).", "search over packings with the learned potential PET-MAD-S and D3 (90 atoms): 663 s on 16 vCPUs (Intel Xeon)."]}